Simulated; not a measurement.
{"formula": "Pm6ZnSi2S14", "space_group": "P3", "property": "Bader charges", "method": {"name": "r²SCAN, with Bader's analysis of the density", "program": "our DFT code", "known_error": "In our tests on ten compounds of lanthanides with 4f in the core, our DFT code's charge on the lanthanide was 0.03 to 0.08 e higher than VASP's, and no other element's differed by more."}, "notes": ["Sites are numbered by element in the order of the structure's list, and are given only where an element's atoms differ by 0.05 e or more.", "A Bader charge is not an oxidation state: in a salt it's usually smaller, and in an alloy it also counts how the atoms share the space.", "Our own script averages the atoms' charges, and gives any maximum of the density on a bond between two like atoms of a non-metal or metalloid to those atoms.", "The remaining notes are on the crystal's structure and ground state.", "Pm is calculated as trivalent, with its 4f electrons held in the core, so their moment and levels are left out. Its PAW file is pslibrary's, regenerated with an added f projector that was set by agreement with VASP.", "The gap in r²SCAN is usually too narrow, but the 4f levels that are left out, above all Pr's and Tb's, can really lie inside a wide gap, and make the real one narrower still."], "structure": {"cell": {"a": 10.117, "c": 5.703}, "sites": [["Pm", "3d", 0.1243, 0.356, 0], ["Pm", "3d", 0.3572, 0.232, 0.4954], ["Zn", "1a", 0, 0, 0.7508], ["Si", "1b", "1/3", "2/3", 0.4151], ["Si", "1c", "2/3", "1/3", 0.907], ["S", "1b", "1/3", "2/3", 0.7818], ["S", "1c", "2/3", "1/3", 0.2744], ["S", "3d", 0.0868, 0.2454, 0.5261], ["S", "3d", 0.1117, 0.5885, 0.2704], ["S", "3d", 0.2466, 0.1617, 0.0045], ["S", "3d", 0.5233, 0.1114, 0.7643]], "relaxed_in": "r²SCAN", "starting_structure": "a guess, made by putting other elements into another crystal's structure, and relaxing or resizing it with learned potentials"}, "values": {"mean_charges_e": {"Pm": 1.98, "Zn": 0.98, "Si": 2.72, "S": -1.31}, "charges_of_unlike_sites_e": {"S1": -1.39, "S2": -1.4, "S3": -1.23, "S4": -1.35, "S5": -1.25, "S6": -1.35}, "mean_basin_volumes_Å3": {"Pm": 18.1, "Zn": 11.3, "Si": 5.3, "S": 26.8}}, "ground_state": {"method": "r²SCAN", "program": "our DFT code", "energy_above_hull_meV_per_atom": 0, "magnetic_order_without_4f_moments": "none"}, "run_times": {"this_property": ["Our DFT code, r²SCAN single point with Bader charges (23 atoms, 112 k-points): 18 s on 16 vCPUs (Intel Xeon)."]}}